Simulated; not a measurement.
{"material": "F-43m ZnS(110) on R3c BiFeO₃(11-20)", "family": "junctions of semiconductors and insulators", "design": {"substrate": "BiFeO3", "film": "ZnS", "fit": 1}, "method": "One abrupt interface between two stoichiometric slabs in vacuum, at 0 K, with the film strained to the substrate. Indices are on the axes of each space group's standard setting. Each crystal was relaxed beforehand in r²SCAN+rVV10 in VASP. The learned potential PET-MAD ranked its faces and endings, and with D3 chose the arrangement, and but for magnetic metals and some other magnets set the film's thinning and inner displacements and each slab's far face, which DFT holds as they are. r²SCAN+rVV10 in our DFT code (PAW, 480 eV, dipole correction) relaxed up to 6 Å on each side of the interface, and the same atoms of each slab alone, for up to three pairs of endings. The values are those of the pair with the highest work of separation less the cost of its two cuts, which is the potential's less what the bare slabs gain in DFT. Band edges are those of the unstrained bulk crystals in HSE06, plus any spin–orbit shift from r²SCAN in VASP, lined up by the atoms' potentials in each slab's middle, and followed to the interface along any field there.", "check_against_measurements": {"summary": "The valence offsets were compared with published measurements on 103 pairs, whatever face was measured, and the conduction offsets on 40, many of them derived from measured gaps. They were 0.91 and 0.93 eV off (root mean square). Half of the valence offsets were within 0.38 eV, but 19 missed by over 1 eV, and the worst by 3.9 eV. Sorted afterwards, those with a face that is said to be made neutral by a partly filled plane, or with a warning of a field, did no better than predicting no change, and those with a gap of over 6 eV were about 1.2 eV off. The work and the dipole are unchecked. About a fifth of the library was added after this comparison: most of its magnets, ordered alloys and semimetals, every crystal of over 24 atoms, and those with Pr, Nd or a noble gas.", "properties": {"valence offset": {"bar": "missed, with a mean error in a change of 0.92 eV, against a bar of 0.35 and 1.76 for predicting no change", "least_change_taken_as_resolved": "0.95 eV"}, "conduction offset": {"bar": "missed, with a mean error in a change of 0.70 eV, against a bar of 0.35 and 1.42 for predicting no change", "least_change_taken_as_resolved": "0.95 eV"}}}, "known_limit": "Our DFT code often warns that a k-mesh, which is shifted off Γ, lacks the crystal's symmetry. For 107 bulk crystals with that warning, the HSE06 gaps were within 0.1 eV of VASP's. Its effect on the slabs is untested.", "warnings": ["HSE06 can miss a magnet's gap by over 1 eV. It makes those of iron(III)'s and chromium(III)'s oxides too wide, and those of manganese(II)'s compounds too narrow.", "Nothing tests how far the two crystals would react in time, or whether this interface could be grown. Other faces, endings or oxygen contents can give very different values."], "caution": "Some of these results are doubtful; see the notes after them.", "substrate": {"formula": "BiFeO3", "space_group": "R3c", "lattice_lengths_A": [5.558, 5.558, 13.717], "face": "(11-20)", "cells_in_the_ending": 1, "outer_planes_before_relaxing": "O₂, O at 0.9 Å, Bi₂Fe₂ at 1.3 Å, O at 1.7 Å (the cut goes through a plane of O₃, and leaves it partly filled, with O₂)", "on_the_relaxed_bare_face": "each element's outermost atom lies at a depth of 0.0 Å for O, 0.7 Å for Bi and 1.3 Å for Fe", "space_group_note": "The group is that without the spins. The cell was relaxed in a magnetic order of lower symmetry.", "hse06_gap_eV": 3.38, "r2scan_rvv10_gap_without_spin_orbit_coupling_eV": 1.89, "spin_orbit_coupling_included": false, "bare_ionisation_energy_eV": 6.34, "bare_electron_affinity_eV": 2.96}, "film": {"formula": "ZnS", "space_group": "F-43m", "lattice_lengths_A": [5.37, 5.37, 5.37], "face": "(110)", "cells_in_the_ending": 1, "outer_planes_before_relaxing": "ZnS, ZnS at 1.9 Å", "on_the_relaxed_bare_face": "each element's outermost atom lies at a depth of 0.0 Å for S and 0.5 Å for Zn", "note": "The lattice lengths are the unstrained crystal's, and the bare levels the strained film's.", "hse06_gap_eV": 3.4, "r2scan_rvv10_gap_without_spin_orbit_coupling_eV": 2.7, "spin_orbit_coupling_included": true, "bare_ionisation_energy_eV": 6.76, "bare_electron_affinity_eV": 3.35}, "fit": "2 cells of ZnS(110) on 1 of BiFeO₃(11-20), with [001] along [1-10-1], in 44.0 Å² and 110 atoms; the film is strained by +4.3% and +3.5% in the plane and −2.5% along its normal", "values": {"valence_offset_eV": 0.87, "conduction_offset_eV": 0.89, "work_of_separation_J_per_m2": 1.06, "shortest_distance_across_A": 1.95, "interface_dipole_eV": 1.29, "alignment": "staggered (type II), with the lower conduction edge in BiFeO₃ and the higher valence edge in ZnS"}, "standard_errors": {"work_of_separation_J_per_m2": 0.06, "valence_offset_eV": 0.06, "conduction_offset_eV": 0.06, "interface_dipole_eV": 0.55}, "definitions": {"valence_offset_eV": "The film's valence edge less the substrate's.", "conduction_offset_eV": "The film's conduction edge less the substrate's.", "work_of_separation_J_per_m2": "The energy to part the interface into two relaxed slabs, with the film still strained.", "shortest_distance_across_A": "The shortest distance between an atom of the substrate and one of the film.", "interface_dipole_eV": "How far joining raises the film's levels against the substrate's, from where a common vacuum level puts them.", "standard_errors": "Rough allowances for tied endings, a field in a slab, charge in r²SCAN's bands or a semimetal's gap on the k-mesh. They aren't statistical, and leave out the method's own error."}, "search": ["the learned potential PET-MAD, with D3's dispersion, relaxed 48 placings of 3 pairs of endings, and has a work of separation of 1.02 J/m² for this one", "BiFeO₃ ends, before relaxing and in one cell of its face, in O₂, O at 0.9 Å, Bi₂Fe₂ at 1.3 Å, O at 1.7 Å (the cut goes through a plane of O₃, and leaves it partly filled, with O₂)", "ZnS ends, before relaxing and in one cell of its face, in ZnS, ZnS at 1.9 Å", "the potential has no spin, and was given Ga in place of Fe"], "other_endings": ["in the same DFT with BiFeO₃ ending in O, O at 0.4 Å, O at 1.1 Å, Bi₂Fe₂ at 1.5 Å (the cut goes through a plane of O₃, and leaves it partly filled, with O), which ranks 0.01 J/m² behind: valence offset +0.75 eV, conduction offset +0.77 eV, dipole +0.19 eV and work of separation 1.17 J/m², with a bare ionisation energy of 7.32 eV for BiFeO₃ and Zn–O nearest across (its joined cell's furthest atom, of Zn, moved 0.38 Å)", "in the same DFT with BiFeO₃ ending in O, O at 0.4 Å, O at 1.3 Å, Bi₂Fe₂ at 1.7 Å (the cut goes through a plane of O₂, and leaves it partly filled, with O), which ranks 0.06 J/m² behind: valence offset +0.84 eV, conduction offset +0.87 eV, dipole +0.35 eV and work of separation 1.10 J/m², with a bare ionisation energy of 7.25 eV for BiFeO₃ and Zn–O nearest across (its joined cell's furthest atom, of Bi, moved 0.84 Å)", "another pair of endings ties with the first, in this ranking or in the potential's alone, so its values could have come first"], "bonding": "shortest distance across 1.95 Å (Zn–O, the film's atom first); contacts within 1.17 times their covalent radii and 0.7 Å of both atoms' shortest: Zn–O 4.5 per nm² at 1.95–2.02 Å, S–Bi 4.5 per nm² at 2.65–2.92 Å", "magnetism": ["bulk BiFeO₃ is antiferromagnetic, with 4.0 µB on Fe, which came lowest from 6 collinear starts in VASP's r²SCAN before it was relaxed, by 89 meV for each magnetic atom; longer and non-collinear orders weren't tried, and the real crystal's may differ", "in our DFT code's spheres, which differ from VASP's, its magnetic atoms nearest the interface have 3.5 to 3.7 µB on Fe, against 3.5 to 3.6 µB on Fe at the bare face; inside the slab they have 3.7 to 3.8 µB on Fe", "BiFeO₃'s cells are counted as magnetic ones, and its slab's moments needn't cancel", "BiFeO₃'s edges leave out spin–orbit coupling", "with spins started as in the bulk, the joined cell has 0.0 µB, and its parts 0.0"], "moments_of_the_structures_atoms_bohr_magnetons": [-0.19, 0.23, -0.17, -0.0, -0.0, 3.45, -3.48, 0.03, 0.17, 0.08, 0.02, -0.05, -0.08, -0.0, 0.0, 3.66, -3.72, 0.06, 0.07, 0.04, -0.07, -0.06, -0.06, -0.0, -0.0, 3.74, -3.74, 0.06, 0.06, 0.06, -0.06, -0.06, -0.07, -0.0, 0.0, 3.74, -3.74, 0.06, 0.07, 0.06, -0.07, -0.06, -0.06, -0.0, 0.0, 3.74, -3.75, 0.06, 0.04, 0.08, -0.06, -0.08, -0.05, -0.0, 0.0, 3.67, -3.72, 0.05, 0.05, -0.04, -0.1, -0.03, 0.03, 0.0, 0.0, 3.66, -3.48, 0.14, -0.2, 0.1, 0.0, 0.0, -0.0, 0.0, 0.0, -0.0, 0.0, 0.0, 0.0, 0.0, -0.0, 0.0, 0.0, -0.0, -0.0, 0.0, 0.0, -0.0, -0.01, 0.0, 0.0, -0.0, 0.0, 0.0, 0.0, 0.0, -0.0, 0.0, 0.0, -0.0, 0.0, 0.0, 0.0, 0.0, 0.0, 0.0, 0.0, 0.0, 0.0, 0.0], "structure": {"cell_A": [[5.586, 0.0, 0.0], [0.056, 7.88, 0.0], [0.0, 0.0, 50.4]], "symbols": "O O O Bi Bi Fe Fe O O O O O O Bi Bi Fe Fe O O O O O O Bi Bi Fe Fe O O O O O O Bi Bi Fe Fe O O O O O O Bi Bi Fe Fe O O O O O O Bi Bi Fe Fe O O O O O O Bi Bi Fe Fe O O O Zn S Zn S Zn S Zn S Zn S Zn S Zn S Zn S Zn S Zn S Zn S Zn S Zn S Zn S Zn S Zn S Zn S Zn S Zn S Zn S", "substrate_atoms": 70, "positions_from_the_learned_potential_A": [[3.67, 6.38, 6.69], [1.52, 2.33, 6.54], [0.54, 4.79, 7.01], [2.46, 4.11, 7.38], [2.62, 0.01, 7.82], [0.3, 2.05, 7.82], [5.26, 6.23, 7.6], [0.27, 0.14, 7.82], [2.01, 6.15, 8.96], [4.52, 2.69, 8.86], [1.66, 2.66, 9.18], [4.8, 6.05, 9.42], [3.37, 0.37, 10.06], [0.06, 7.84, 10.48], [0.07, 3.96, 10.44], [3.12, 6.07, 10.47], [3.11, 2.25, 10.41], [3.37, 4.19, 10.83], [4.91, 2.11, 11.56], [1.76, 6.56, 11.76], [4.55, 6.59, 11.94], [2.11, 2.11, 12.09], [0.61, 4.24, 12.83], [2.86, 3.97, 13.21], [2.83, 0.03, 13.21], [0.33, 2.19, 13.21], [0.36, 6.13, 13.21], [0.58, 0.3, 13.6], [2.14, 6.05, 14.34], [4.52, 2.65, 14.49], [1.73, 2.65, 14.72], [4.93, 6.05, 14.87], [3.37, 0.3, 15.61], [0.04, 0.03, 15.99], [0.07, 3.97, 15.99], [3.15, 6.13, 15.99], [3.13, 2.19, 15.99], [3.4, 4.24, 16.38], [4.9, 2.11, 17.12], [1.76, 6.59, 17.26], [4.55, 6.59, 17.5], [2.11, 2.11, 17.65], [0.61, 4.24, 18.39], [2.86, 3.97, 18.77], [2.83, 0.03, 18.77], [0.33, 2.19, 18.77], [0.36, 6.13, 18.77], [0.58, 0.3, 19.16], [2.14, 6.05, 19.9], [4.53, 2.67, 20.0], [1.75, 2.62, 20.27], [4.88, 6.03, 20.4], [3.34, 0.29, 21.17], [0.09, 7.88, 21.5], [0.06, 3.99, 21.4], [3.12, 6.17, 21.63], [3.1, 2.17, 21.58], [3.46, 4.25, 21.99], [4.94, 2.06, 22.47], [1.61, 6.37, 22.73], [4.48, 6.74, 23.12], [2.04, 2.21, 23.19], [5.47, 4.21, 24.09], [3.23, 3.88, 24.43], [2.68, 0.35, 25.02], [0.29, 2.33, 24.1], [0.35, 6.01, 24.03], [1.23, 1.88, 25.65], [0.99, 6.64, 25.6], [4.18, 2.09, 25.02], [2.3, 4.17, 43.34], [1.27, 2.21, 43.86], [5.49, 6.15, 42.02], [4.13, 4.18, 41.95], [2.68, 4.18, 40.07], [1.34, 6.16, 40.11], [5.47, 2.22, 38.25], [4.14, 4.2, 38.25], [2.69, 4.19, 36.4], [1.33, 2.23, 36.39], [5.5, 6.16, 34.54], [4.14, 4.2, 34.54], [2.69, 4.19, 32.69], [1.36, 6.17, 32.69], [5.48, 6.14, 30.85], [4.12, 4.19, 30.84], [2.72, 4.19, 28.93], [1.37, 6.16, 29.03], [5.55, 6.19, 27.2], [4.23, 4.26, 27.14], [2.27, 0.23, 43.34], [1.3, 6.15, 43.86], [5.46, 2.21, 42.02], [4.11, 0.24, 41.95], [2.65, 0.24, 40.07], [1.31, 2.22, 40.11], [5.5, 6.16, 38.25], [4.11, 0.26, 38.25], [2.66, 0.25, 36.4], [1.36, 6.17, 36.39], [5.47, 2.22, 34.54], [4.11, 0.26, 34.54], [2.66, 0.25, 32.69], [1.33, 2.23, 32.69], [5.48, 2.24, 30.82], [4.12, 0.27, 30.87], [2.58, 0.27, 29.1], [1.31, 2.24, 28.96], [5.41, 2.17, 27.08], [4.05, 0.2, 27.31]], "relaxed_positions_A": [[3.67, 6.38, 6.69], [1.52, 2.33, 6.54], [0.54, 4.79, 7.01], [2.46, 4.11, 7.38], [2.62, 0.01, 7.82], [0.3, 2.05, 7.82], [5.26, 6.23, 7.6], [0.27, 0.14, 7.82], [2.01, 6.15, 8.96], [4.52, 2.69, 8.86], [1.66, 2.66, 9.18], [4.8, 6.05, 9.42], [3.37, 0.37, 10.06], [0.06, 7.84, 10.48], [0.07, 3.96, 10.44], [3.12, 6.07, 10.47], [3.11, 2.25, 10.41], [3.37, 4.19, 10.83], [4.91, 2.11, 11.56], [1.76, 6.56, 11.76], [4.55, 6.59, 11.94], [2.11, 2.11, 12.09], [0.61, 4.24, 12.83], [2.86, 3.97, 13.21], [2.83, 0.03, 13.21], [0.33, 2.19, 13.21], [0.36, 6.13, 13.21], [0.58, 0.3, 13.6], [2.14, 6.05, 14.34], [4.52, 2.65, 14.49], [1.73, 2.65, 14.72], [4.93, 6.05, 14.87], [3.37, 0.3, 15.61], [0.04, 0.03, 15.99], [0.07, 3.97, 15.99], [3.15, 6.13, 15.99], [3.13, 2.19, 15.99], [3.4, 4.24, 16.38], [4.9, 2.11, 17.12], [1.76, 6.59, 17.26], [4.55, 6.59, 17.5], [2.11, 2.11, 17.65], [0.61, 4.24, 18.39], [2.86, 3.97, 18.77], [2.83, 0.03, 18.77], [0.33, 2.19, 18.77], [0.36, 6.13, 18.77], [0.58, 0.3, 19.16], [2.14, 6.05, 19.9], [4.51, 2.72, 20.0], [1.75, 2.65, 20.27], [4.89, 6.0, 20.42], [3.35, 0.29, 21.13], [0.05, 7.89, 21.5], [0.05, 3.99, 21.41], [3.11, 6.17, 21.66], [3.1, 2.17, 21.6], [3.47, 4.25, 22.06], [4.95, 2.02, 22.46], [1.62, 6.35, 22.77], [4.48, 6.78, 23.15], [2.02, 2.23, 23.19], [5.48, 4.2, 24.1], [3.21, 3.88, 24.44], [2.67, 0.34, 25.09], [0.29, 2.33, 24.12], [0.34, 6.03, 24.07], [1.25, 1.85, 25.7], [1.01, 6.65, 25.65], [4.15, 2.07, 25.02], [2.3, 4.17, 43.36], [1.27, 2.21, 43.89], [5.49, 6.15, 42.04], [4.13, 4.19, 41.97], [2.68, 4.19, 40.1], [1.34, 6.16, 40.13], [5.47, 2.23, 38.27], [4.14, 4.2, 38.27], [2.69, 4.2, 36.42], [1.33, 2.23, 36.42], [5.5, 6.17, 34.57], [4.14, 4.2, 34.57], [2.69, 4.2, 32.71], [1.36, 6.17, 32.71], [5.48, 6.14, 30.87], [4.13, 4.19, 30.85], [2.73, 4.19, 28.95], [1.39, 6.16, 29.05], [5.56, 6.19, 27.23], [4.24, 4.26, 27.14], [2.27, 0.23, 43.36], [1.3, 6.15, 43.89], [5.46, 2.21, 42.04], [4.11, 0.25, 41.97], [2.65, 0.25, 40.1], [1.31, 2.22, 40.13], [5.5, 6.17, 38.27], [4.11, 0.26, 38.27], [2.66, 0.26, 36.42], [1.36, 6.17, 36.42], [5.47, 2.23, 34.57], [4.11, 0.26, 34.57], [2.66, 0.26, 32.71], [1.33, 2.23, 32.71], [5.48, 2.25, 30.85], [4.13, 0.27, 30.89], [2.58, 0.27, 29.13], [1.33, 2.25, 28.99], [5.44, 2.17, 27.12], [4.07, 0.2, 27.34]], "largest_force_eV_per_A": 0.053}, "notes_on_the_results": {"warnings": ["BiFeO₃'s bare levels, and so the dipole, are those of its partly filled plane, and may be far from a real surface's. So may the line-up, where the crystals hardly bond.", "The joined cell has rearranged, moving an atom of O in BiFeO₃ by 2.0 Å, and another search could end elsewhere.", "Alone, the slab of BiFeO₃ has rearranged, moving an atom of O by 2.6 Å. Its bare levels are that slab's, and the work is measured against it."]}, "run_times": ["structure search with the learned potential PET-MAD and D3 (110 atoms): 411 s on 16 vCPUs (AMD EPYC).", "r²SCAN+rVV10 potentials and edges of a bulk crystal in our DFT code, 2 runs (2 to 10 atoms): 4 to 40 s each on 16 vCPUs (AMD EPYC).", "HSE06 band edges of a bulk crystal in our DFT code, 2 runs (2 to 10 atoms): 9 to 28 s each on 16 vCPUs (AMD EPYC, Intel Xeon).", "r²SCAN+rVV10 relaxation of a slab in our DFT code, 7 runs (40 to 110 atoms): 15 to 518 s each on 16 vCPUs (AMD EPYC, Intel Xeon).", "r²SCAN+rVV10 single point of a slab in our DFT code, 7 runs (40 to 110 atoms): 17 to 320 s each on 16 vCPUs (AMD EPYC, Intel Xeon)."]}